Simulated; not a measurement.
{"material": "Imm2 Cu₂GeTe₃(010) on P-4m2 AlInAs₂(100) [zincblende (110)]", "family": "metals on semiconductors and insulators", "design": {"substrate": "AlInAs2", "film": "Cu2GeTe3", "fit": 1}, "method": "One abrupt interface between two stoichiometric slabs in vacuum, at 0 K, with the film strained to the substrate. Indices are on the axes of each space group's standard setting. Each crystal was relaxed beforehand in r²SCAN+rVV10 in VASP. The learned potential PET-MAD ranked its faces and endings, and with D3 chose the arrangement, and but for magnetic metals and some other magnets set the film's thinning and inner displacements and each slab's far face, which DFT holds as they are. r²SCAN+rVV10 in our DFT code (PAW, 480 eV, dipole correction) relaxed up to 6 Å on each side of the interface, and the same atoms of each slab alone, for up to three pairs of endings. The values are those of the pair with the highest work of separation less the cost of its two cuts, which is the potential's less what the bare slabs gain in DFT. Band edges are those of the unstrained bulk crystals in HSE06, plus any spin–orbit shift from r²SCAN in VASP, lined up by the atoms' potentials in each slab's middle, and followed to the interface along any field there.", "check_against_measurements": {"summary": "The barriers were compared with published measurements on 249 pairs, whatever face was measured and with a pair's two barriers related by its measured gap, and were 0.45 eV off for electrons and 0.53 for holes (root mean square), with the largest misses on wide gaps. Their differences between two substrates under one metal beat predicting none, though for electrons only narrowly without the gaps of over 5 eV, but those between two metals on one substrate didn't: they were 0.44 eV off against 0.38, though 70% of those measured at 0.2 eV or more had the right sign. The works were compared with those of 62 pairs, mostly from liquid drops on ceramics or glass and then raised by 28% (the median by which the solid metals' calculated surface energies exceed their liquids' measured surface tensions), and were 0.76 J/m² too high on average, most of all on nitrides, SiC and diamond, and their differences were worse than predicting none (1.04 against 0.54 J/m²). The dipole is unchecked. Where two metals' barriers were calculated to differ by 0.65 eV or more, the measured difference was typically a third of that, so a ranking of metals is the calculation's, and may not hold in real contacts. The 25 electron barriers that were calculated at 0.6 eV or less, with 1.5 eV or more for holes, were 0.5 eV too low on average. About a fifth of the library was added after this comparison: most of its magnets, ordered alloys and semimetals, every crystal of over 24 atoms, and those with Pr, Nd or a noble gas. Eleven electron barriers with those metals, seven of them Cr's, were then 0.77 eV off, or 0.43 without Cr on BN, which was 2.2 eV too low. Three more were stopped unfinished.", "properties": {"electron barrier": {"bar": "missed, with an error in a change of substrate of 0.63 eV, against a bar of 0.40 and 1.31 for predicting no change", "least_change_taken_as_resolved": "0.65 eV"}, "hole barrier": {"bar": "missed, with an error in a change of substrate of 0.80 eV, against a bar of 0.40 and 1.71 for predicting no change", "least_change_taken_as_resolved": "0.8 eV"}}, "failed": {"a barrier's change between two metals on one substrate": "an error of 0.44 eV, against a bar of 0.40 and 0.38 for predicting no change", "work of separation": "an error in a change of 1.04 J/m², against a bar of 0.45 and 0.54 for predicting no change"}}, "known_limit": "Against measurements of liquid metals on crystals with a gap, this method's works of separation did worse than predicting no change. They are those of ideal, clean faces, and can be many times the measured ones, above all on diamond, SiC and nitrides.", "warnings": ["Under this face, AlInAs₂'s ordered cell has planes with unlike shares of In and Al, where a random alloy's are alike. So its bare levels and the values belong to this ordering and ending, and needn't be the alloy's.", "AlInAs₂ is a small ordered cell, which stands for a crystal whose mixed atoms are usually disordered. Its gap and band edges may differ from a random one's by a few tenths of an eV.", "Nothing tests how far the two crystals would react in time, or whether this interface could be grown. Other faces, endings or oxygen contents can give very different values."], "substrate": {"formula": "AlInAs2", "space_group": "P-4m2", "lattice_lengths_A": [4.14, 4.14, 5.898], "face": "(100)", "cells_in_the_ending": 1, "outer_planes_before_relaxing": "AlAs, InAs at 2.1 Å", "on_the_relaxed_bare_face": "each element's outermost atom lies at a depth of 0.0 Å for As, 0.8 Å for Al and 2.2 Å for In", "hse06_gap_eV": 1.4, "r2scan_rvv10_gap_without_spin_orbit_coupling_eV": 1.22, "spin_orbit_coupling_included": true, "bare_ionisation_energy_eV": 5.45, "bare_electron_affinity_eV": 4.05}, "film": {"formula": "Cu2GeTe3", "space_group": "Imm2", "lattice_lengths_A": [4.28, 12.592, 5.886], "face": "(010)", "cells_in_the_ending": 1, "outer_planes_before_relaxing": "CuTe, GeTe at 2.2 Å", "on_the_relaxed_bare_face": "each element's outermost atom lies at a depth of 0.0 Å for Te, 0.7 Å for Cu and 2.3 Å for Ge", "note": "The lattice lengths are the unstrained crystal's, and the bare levels the strained film's.", "bare_work_function_eV": 4.48}, "fit": "1 cell of Cu₂GeTe₃(010) on 1 of AlInAs₂(100), with [100] along [010], in 24.4 Å² and 36 atoms; the film is strained by +0.2% and −3.3% in the plane and +1.1% along its normal", "values": {"electron_barrier_eV": 0.98, "hole_barrier_eV": 0.42, "work_of_separation_J_per_m2": 1.24, "shortest_distance_across_A": 2.34, "interface_dipole_eV": -0.55}, "standard_errors": {}, "definitions": {"electron_barrier_eV": "The substrate's conduction edge less the Fermi level.", "hole_barrier_eV": "The Fermi level less the substrate's valence edge.", "work_of_separation_J_per_m2": "The energy to part the interface into two relaxed slabs, with the film still strained.", "shortest_distance_across_A": "The shortest distance between an atom of the substrate and one of the film.", "interface_dipole_eV": "How far joining raises the film's levels against the substrate's, from where a common vacuum level puts them."}, "search": ["the learned potential PET-MAD, with D3's dispersion, relaxed 32 placings of 2 pairs of endings, and has a work of separation of 1.27 J/m² for this one", "AlInAs₂ ends, before relaxing and in one cell of its face, in AlAs, InAs at 2.1 Å", "Cu₂GeTe₃ ends, before relaxing and in one cell of its face, in CuTe, GeTe at 2.2 Å", "AlInAs₂'s indices are on its ordered cell's axes, and its (100) is the (110) face of its parent zincblende"], "other_endings": ["in the same DFT with AlInAs₂ ending in InAs, AlAs at 2.1 Å, which ranks 0.14 J/m² behind: electron barrier 0.85 eV, hole barrier 0.55 eV, dipole −0.30 eV and work of separation 1.10 J/m², with a bare ionisation energy of 5.33 eV for AlInAs₂ and Cu–As nearest across (its joined cell's furthest atom, of In, moved 0.21 Å)"], "bonding": "shortest distance across 2.34 Å (Cu–As, the film's atom first); contacts within 1.17 times their covalent radii and 0.7 Å of both atoms' shortest: Cu–As 4.1 per nm² at 2.34 Å, Te–Al 4.1 per nm² at 2.74 Å", "structure": {"cell_A": [[4.14, 0.0, 0.0], [0.0, 5.898, 0.0], [0.0, 0.0, 50.4]], "symbols": "In As Al As In As Al As In As Al As In As Al As In As Al As In As Al As Te Cu Ge Te Cu Te Te Cu Ge Te Cu Te", "substrate_atoms": 24, "positions_from_the_learned_potential_A": [[4.14, 5.46, 7.96], [2.07, 4.08, 7.31], [2.07, 2.95, 9.49], [0.0, 1.6, 9.55], [0.0, 5.88, 11.65], [2.07, 4.27, 11.61], [2.07, 2.95, 13.69], [0.0, 1.6, 13.69], [0.0, 0.0, 15.76], [2.07, 4.3, 15.76], [2.07, 2.95, 17.83], [0.0, 1.6, 17.83], [0.0, 0.0, 19.9], [2.07, 4.3, 19.9], [2.07, 2.95, 21.97], [0.0, 1.6, 21.97], [0.0, 0.0, 24.04], [2.07, 4.3, 24.04], [2.06, 2.94, 26.1], [4.14, 1.59, 26.12], [4.14, 0.01, 28.23], [2.07, 4.3, 28.14], [2.06, 2.83, 30.1], [4.13, 1.54, 30.34], [4.13, 1.37, 43.09], [2.06, 2.58, 42.38], [4.14, 0.21, 40.8], [2.07, 4.42, 40.72], [2.06, 2.99, 38.63], [4.13, 1.56, 38.57], [2.07, 4.49, 36.56], [4.14, 0.02, 36.56], [2.06, 3.08, 34.37], [4.13, 1.4, 34.43], [4.13, 0.14, 32.22], [2.06, 4.56, 32.2]], "relaxed_positions_A": [[4.14, 5.46, 7.96], [2.07, 4.08, 7.31], [2.07, 2.95, 9.49], [0.0, 1.6, 9.55], [0.0, 5.88, 11.65], [2.07, 4.27, 11.61], [2.07, 2.95, 13.69], [0.0, 1.6, 13.69], [0.0, 0.0, 15.76], [2.07, 4.3, 15.76], [2.07, 2.95, 17.83], [0.0, 1.6, 17.83], [0.0, 0.0, 19.9], [2.07, 4.3, 19.9], [2.07, 2.95, 21.97], [0.0, 1.6, 21.97], [0.0, 0.0, 24.04], [2.07, 4.3, 24.04], [2.07, 2.94, 26.1], [4.14, 1.59, 26.13], [4.14, 0.01, 28.23], [2.07, 4.31, 28.15], [2.06, 2.82, 30.1], [4.13, 1.53, 30.35], [4.13, 1.37, 43.1], [2.06, 2.57, 42.39], [4.14, 0.21, 40.81], [2.07, 4.42, 40.73], [2.06, 2.99, 38.64], [4.13, 1.56, 38.58], [2.06, 4.49, 36.58], [4.13, 0.02, 36.56], [2.06, 3.11, 34.39], [4.13, 1.4, 34.45], [4.13, 0.14, 32.24], [2.06, 4.57, 32.21]], "largest_force_eV_per_A": 0.037}, "run_times": ["structure search with the learned potential PET-MAD and D3 (36 atoms): 124 s on 16 vCPUs (AMD EPYC).", "r²SCAN+rVV10 potentials and edges of a bulk crystal in our DFT code (4 atoms): 4 s on 16 vCPUs (AMD EPYC).", "HSE06 band edges of a bulk crystal in our DFT code (4 atoms): 7 s on 16 vCPUs (AMD EPYC).", "r²SCAN+rVV10 relaxation of a slab in our DFT code, 5 runs (12 to 36 atoms): 32 to 87 s each on 16 vCPUs (Intel Xeon).", "r²SCAN+rVV10 single point of a slab in our DFT code, 5 runs (12 to 36 atoms): 10 to 270 s each on 16 vCPUs (AMD EPYC, Intel Xeon)."]}